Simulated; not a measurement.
{"material": "Fm-3m TiN(100) on P6₃/mmc WSe₂(0001)", "family": "metals on semiconductors and insulators", "design": {"substrate": "WSe2", "film": "TiN", "fit": 1}, "method": "One abrupt interface between two stoichiometric slabs in vacuum, at 0 K, with the film strained to the substrate. Indices are on the axes of each space group's standard setting. Each crystal was relaxed beforehand in r²SCAN+rVV10 in VASP. The learned potential PET-MAD ranked its faces and endings, and with D3 chose the arrangement, and but for magnetic metals and some other magnets set the film's thinning and inner displacements and each slab's far face, which DFT holds as they are. r²SCAN+rVV10 in our DFT code (PAW, 480 eV, dipole correction) relaxed up to 6 Å on each side of the interface, and the same atoms of each slab alone, for up to three pairs of endings. The values are those of the pair with the highest work of separation less the cost of its two cuts, which is the potential's less what the bare slabs gain in DFT. Band edges are those of the unstrained bulk crystals in HSE06, plus any spin–orbit shift from r²SCAN in VASP, lined up by the atoms' potentials in each slab's middle, and followed to the interface along any field there.", "check_against_measurements": {"summary": "The barriers were compared with published measurements on 249 pairs, whatever face was measured and with a pair's two barriers related by its measured gap, and were 0.45 eV off for electrons and 0.53 for holes (root mean square), with the largest misses on wide gaps. Their differences between two substrates under one metal beat predicting none, though for electrons only narrowly without the gaps of over 5 eV, but those between two metals on one substrate didn't: they were 0.44 eV off against 0.38, though 70% of those measured at 0.2 eV or more had the right sign. The works were compared with those of 62 pairs, mostly from liquid drops on ceramics or glass and then raised by 28% (the median by which the solid metals' calculated surface energies exceed their liquids' measured surface tensions), and were 0.76 J/m² too high on average, most of all on nitrides, SiC and diamond, and their differences were worse than predicting none (1.04 against 0.54 J/m²). The dipole is unchecked. Where two metals' barriers were calculated to differ by 0.65 eV or more, the measured difference was typically a third of that, so a ranking of metals is the calculation's, and may not hold in real contacts. The 25 electron barriers that were calculated at 0.6 eV or less, with 1.5 eV or more for holes, were 0.5 eV too low on average. About a fifth of the library was added after this comparison: most of its magnets, ordered alloys and semimetals, every crystal of over 24 atoms, and those with Pr, Nd or a noble gas. Eleven electron barriers with those metals, seven of them Cr's, were then 0.77 eV off, or 0.43 without Cr on BN, which was 2.2 eV too low. Three more were stopped unfinished.", "properties": {"electron barrier": {"bar": "missed, with an error in a change of substrate of 0.63 eV, against a bar of 0.40 and 1.31 for predicting no change", "least_change_taken_as_resolved": "0.65 eV"}, "hole barrier": {"bar": "missed, with an error in a change of substrate of 0.80 eV, against a bar of 0.40 and 1.71 for predicting no change", "least_change_taken_as_resolved": "0.8 eV"}}, "failed": {"a barrier's change between two metals on one substrate": "an error of 0.44 eV, against a bar of 0.40 and 0.38 for predicting no change", "work of separation": "an error in a change of 1.04 J/m², against a bar of 0.45 and 0.54 for predicting no change"}}, "known_limit": "Against measurements of liquid metals on crystals with a gap, this method's works of separation did worse than predicting no change. They are those of ideal, clean faces, and can be many times the measured ones, above all on diamond, SiC and nitrides.", "warnings": ["Nothing tests how far the two crystals would react in time, or whether this interface could be grown. Other faces, endings or oxygen contents can give very different values."], "substrate": {"formula": "WSe2", "space_group": "P6_3/mmc", "lattice_lengths_A": [3.299, 3.299, 13.083], "face": "(0001)", "cells_in_the_ending": 1, "outer_planes_before_relaxing": "Se, W at 1.7 Å", "on_the_relaxed_bare_face": "each element's outermost atom lies at a depth of 0.0 Å for Se and 1.7 Å for W", "hse06_gap_eV": 1.42, "r2scan_rvv10_gap_without_spin_orbit_coupling_eV": 1.12, "spin_orbit_coupling_included": true, "bare_ionisation_energy_eV": 5.12, "bare_electron_affinity_eV": 3.7}, "film": {"formula": "TiN", "space_group": "Fm-3m", "lattice_lengths_A": [4.233, 4.233, 4.233], "face": "(100)", "cells_in_the_ending": 1, "outer_planes_before_relaxing": "TiN, TiN at 2.1 Å", "on_the_relaxed_bare_face": "each element's outermost atom lies at a depth of 0.0 Å for N and 0.2 Å for Ti", "note": "The lattice lengths are the unstrained crystal's, and the bare levels the strained film's.", "bare_work_function_eV": 2.8}, "fit": "8 cells of TiN(100) on 7 of WSe₂(0001), with [01-1] along [1-100], in 66.0 Å² and 180 atoms; the film is strained by −3.5% and −4.5% in the plane and +1.5% along its normal", "values": {"electron_barrier_eV": 0.33, "hole_barrier_eV": 1.08, "work_of_separation_J_per_m2": 0.7, "shortest_distance_across_A": 2.98, "interface_dipole_eV": -1.23}, "standard_errors": {}, "definitions": {"electron_barrier_eV": "The substrate's conduction edge less the Fermi level.", "hole_barrier_eV": "The Fermi level less the substrate's valence edge.", "work_of_separation_J_per_m2": "The energy to part the interface into two relaxed slabs, with the film still strained.", "shortest_distance_across_A": "The shortest distance between an atom of the substrate and one of the film.", "interface_dipole_eV": "How far joining raises the film's levels against the substrate's, from where a common vacuum level puts them."}, "search": ["the learned potential PET-MAD, with D3's dispersion, relaxed 32 placings, and has a work of separation of 1.00 J/m² for this one", "WSe₂ ends, before relaxing and in one cell of its face, in Se, W at 1.7 Å", "TiN ends, before relaxing and in one cell of its face, in TiN, TiN at 2.1 Å"], "other_endings": [], "bonding": "shortest distance across 2.98 Å (Ti–Se, the film's atom first); contacts within 1.17 times their covalent radii and 0.7 Å of both atoms' shortest: Ti–Se 9.1 per nm² at 2.98–3.20 Å", "structure": {"cell_A": [[0.0, 5.715, 0.0], [-11.548, -2.857, 0.0], [0.0, 0.0, 50.4]], "symbols": "Se W Se Se W Se Se W Se Se W Se Se W Se Se W Se Se W Se Se W Se Se W Se Se W Se Se W Se Se W Se Se W Se Se W Se Se W Se Se W Se Se W Se Se W Se Se W Se Se W Se Se W Se Se W Se Se W Se Se W Se Se W Se Se W Se Se W Se Se W Se Ti N Ti N Ti N Ti N Ti N Ti N Ti N Ti N Ti N Ti N Ti N Ti N Ti N Ti N Ti N Ti N Ti N Ti N Ti N Ti N Ti N Ti N Ti N Ti N Ti N Ti N Ti N Ti N Ti N Ti N Ti N Ti N Ti N Ti N Ti N Ti N Ti N Ti N Ti N Ti N Ti N Ti N Ti N Ti N Ti N Ti N Ti N Ti N", "substrate_atoms": 84, "positions_from_the_learned_potential_A": [[-8.24, 0.95, 6.76], [-9.89, 1.9, 8.42], [-8.24, 0.95, 10.08], [-9.9, 1.9, 13.4], [-8.25, 0.95, 15.06], [-9.9, 1.9, 16.73], [-8.25, 0.95, 19.94], [-9.9, 1.9, 21.6], [-8.25, 0.95, 23.27], [-9.9, 1.89, 26.57], [-8.25, 0.94, 28.23], [-9.88, 1.89, 29.9], [-4.94, 0.95, 6.76], [-6.59, 1.9, 8.42], [-4.95, 0.95, 10.08], [-6.6, 1.9, 13.4], [-4.95, 0.95, 15.06], [-6.6, 1.9, 16.73], [-4.95, 0.95, 19.94], [-6.6, 1.9, 21.6], [-4.95, 0.95, 23.27], [-6.59, 1.89, 26.57], [-4.95, 0.94, 28.24], [-6.6, 1.89, 29.9], [-6.59, 3.8, 6.76], [-8.24, -0.96, 8.42], [-6.59, 3.8, 10.08], [-8.25, -0.95, 13.4], [-6.6, 3.81, 15.06], [-8.25, -0.95, 16.73], [-6.6, 3.81, 19.94], [-8.25, -0.95, 21.6], [-6.6, 3.81, 23.27], [-8.25, -0.97, 26.57], [-6.6, 3.8, 28.24], [-8.25, -0.96, 29.87], [-1.64, 0.95, 6.76], [-3.3, 1.9, 8.42], [-1.65, 0.95, 10.08], [-3.3, 1.9, 13.4], [-1.65, 0.95, 15.06], [-3.3, 1.9, 16.73], [-1.65, 0.95, 19.94], [-3.3, 1.9, 21.6], [-1.65, 0.95, 23.27], [-3.3, 1.89, 26.57], [-1.66, 0.94, 28.24], [-3.32, 1.89, 29.9], [-3.29, 3.8, 6.76], [-4.95, -0.96, 8.42], [-3.3, 3.8, 10.08], [-4.95, -0.95, 13.4], [-3.3, 3.81, 15.06], [-4.95, -0.95, 16.73], [-3.3, 3.81, 19.94], [-4.95, -0.95, 21.6], [-3.3, 3.81, 23.27], [-4.94, -0.97, 26.57], [-3.29, 3.8, 28.24], [-4.93, -0.96, 29.88], [-9.89, -1.91, 6.76], [-11.54, -0.96, 8.42], [-9.89, -1.91, 10.08], [-0.0, 1.9, 13.4], [-9.9, -1.9, 15.06], [-0.0, 1.9, 16.73], [-9.9, -1.9, 19.94], [-0.0, 1.9, 21.6], [-9.9, -1.9, 23.27], [-0.0, 1.89, 26.57], [-9.9, -1.92, 28.24], [-0.02, 1.9, 29.88], [-11.54, 0.95, 6.76], [-1.65, 4.76, 8.42], [-11.54, 0.95, 10.08], [-1.65, 4.76, 13.4], [-0.0, 3.81, 15.06], [-1.65, 4.76, 16.73], [-0.0, 3.81, 19.94], [-1.65, 4.76, 21.6], [-0.0, 3.81, 23.27], [-1.64, 4.75, 26.57], [-11.54, 0.94, 28.24], [-1.63, 4.75, 29.89], [-8.19, 0.46, 43.41], [-6.75, -0.97, 43.64], [-6.75, -0.97, 41.37], [-8.19, 0.46, 41.39], [-8.19, 0.46, 39.27], [-6.75, -0.97, 39.24], [-6.75, -0.97, 37.07], [-8.19, 0.46, 37.13], [-8.2, 0.46, 34.98], [-6.75, -0.97, 34.96], [-6.75, -0.97, 32.93], [-8.19, 0.46, 32.79], [-8.19, 3.31, 43.41], [-6.75, 1.89, 43.64], [-6.75, 1.88, 41.37], [-8.19, 3.31, 41.39], [-8.19, 3.31, 39.27], [-6.75, 1.88, 39.24], [-6.75, 1.88, 37.07], [-8.19, 3.31, 37.13], [-8.2, 3.31, 34.98], [-6.75, 1.88, 34.95], [-6.75, 1.88, 32.89], [-8.19, 3.31, 32.77], [-11.08, 0.46, 43.41], [-9.64, -0.97, 43.64], [-9.64, -0.97, 41.37], [-11.08, 0.46, 41.39], [-11.08, 0.46, 39.27], [-9.64, -0.97, 39.24], [-9.64, -0.97, 37.07], [-11.08, 0.46, 37.13], [-11.08, 0.46, 34.98], [-9.64, -0.97, 34.96], [-9.63, -0.97, 32.93], [-11.08, 0.46, 32.78], [-11.08, -2.4, 43.41], [-9.64, 1.89, 43.64], [-9.64, 1.88, 41.37], [-11.08, -2.4, 41.39], [-11.08, -2.4, 39.27], [-9.64, 1.88, 39.24], [-9.64, 1.88, 37.07], [-11.08, -2.4, 37.13], [-11.08, -2.41, 34.98], [-9.64, 1.88, 34.95], [-9.64, 1.89, 32.89], [-11.08, -2.4, 32.77], [-2.42, 3.31, 43.41], [-0.98, 1.89, 43.64], [-0.98, 1.88, 41.37], [-2.42, 3.31, 41.39], [-2.42, 3.31, 39.27], [-0.97, 1.88, 39.24], [-0.98, 1.88, 37.07], [-2.42, 3.31, 37.13], [-2.42, 3.31, 34.98], [-0.98, 1.88, 34.95], [-0.96, 1.88, 32.91], [-2.42, 3.31, 32.78], [-2.42, 0.46, 43.41], [-0.98, 4.74, 43.64], [-0.98, 4.74, 41.37], [-2.42, 0.46, 41.39], [-2.42, 0.46, 39.27], [-0.97, 4.74, 39.24], [-0.98, 4.74, 37.07], [-2.42, 0.46, 37.13], [-2.42, 0.46, 34.98], [-0.98, 4.74, 34.95], [-0.99, 4.74, 32.9], [-2.42, 0.46, 32.78], [-5.31, 3.31, 43.41], [-3.86, 1.89, 43.64], [-3.87, 1.88, 41.37], [-5.31, 3.31, 41.39], [-5.31, 3.31, 39.27], [-3.86, 1.88, 39.24], [-3.86, 1.88, 37.07], [-5.31, 3.31, 37.13], [-5.31, 3.31, 34.98], [-3.86, 1.88, 34.95], [-3.85, 1.88, 32.89], [-5.31, 3.31, 32.77], [-5.31, 0.46, 43.41], [-3.86, 4.74, 43.64], [-3.87, 4.74, 41.37], [-5.31, 0.46, 41.39], [-5.31, 0.46, 39.27], [-3.86, 4.74, 39.24], [-3.86, 4.74, 37.07], [-5.31, 0.46, 37.13], [-5.31, 0.46, 34.98], [-3.86, 4.74, 34.95], [-3.87, 4.74, 32.92], [-5.31, 0.46, 32.79]], "relaxed_positions_A": [[-8.24, 0.95, 6.76], [-9.89, 1.9, 8.42], [-8.24, 0.95, 10.08], [-9.9, 1.9, 13.4], [-8.25, 0.95, 15.06], [-9.9, 1.9, 16.73], [-8.25, 0.95, 19.94], [-9.9, 1.9, 21.6], [-8.25, 0.95, 23.27], [-9.89, 1.89, 26.54], [-8.25, 0.93, 28.22], [-9.88, 1.88, 29.89], [-4.94, 0.95, 6.76], [-6.59, 1.9, 8.42], [-4.95, 0.95, 10.08], [-6.6, 1.9, 13.4], [-4.95, 0.95, 15.06], [-6.6, 1.9, 16.73], [-4.95, 0.95, 19.94], [-6.6, 1.9, 21.6], [-4.95, 0.95, 23.27], [-6.6, 1.89, 26.54], [-4.96, 0.93, 28.22], [-6.61, 1.88, 29.89], [-6.59, 3.8, 6.76], [-8.24, -0.96, 8.42], [-6.59, 3.8, 10.08], [-8.25, -0.95, 13.4], [-6.6, 3.81, 15.06], [-8.25, -0.95, 16.73], [-6.6, 3.81, 19.94], [-8.25, -0.95, 21.6], [-6.6, 3.81, 23.27], [-8.25, -0.98, 26.55], [-6.59, 3.78, 28.22], [-8.25, -0.97, 29.87], [-1.64, 0.95, 6.76], [-3.3, 1.9, 8.42], [-1.65, 0.95, 10.08], [-3.3, 1.9, 13.4], [-1.65, 0.95, 15.06], [-3.3, 1.9, 16.73], [-1.65, 0.95, 19.94], [-3.3, 1.9, 21.6], [-1.65, 0.95, 23.27], [-3.3, 1.88, 26.54], [-1.66, 0.93, 28.22], [-3.32, 1.88, 29.89], [-3.29, 3.8, 6.76], [-4.95, -0.96, 8.42], [-3.3, 3.8, 10.08], [-4.95, -0.95, 13.4], [-3.3, 3.81, 15.06], [-4.95, -0.95, 16.73], [-3.3, 3.81, 19.94], [-4.95, -0.95, 21.6], [-3.3, 3.81, 23.27], [-4.94, -0.98, 26.55], [-3.29, 3.78, 28.22], [-4.93, -0.97, 29.88], [-9.89, -1.91, 6.76], [-11.54, -0.96, 8.42], [-9.89, -1.91, 10.08], [0.0, 1.9, 13.4], [-9.9, -1.9, 15.06], [0.0, 1.9, 16.73], [-9.9, -1.9, 19.94], [0.0, 1.9, 21.6], [-9.9, -1.9, 23.27], [-0.01, 1.88, 26.55], [-9.9, -1.93, 28.22], [-0.02, 1.89, 29.88], [-11.54, 0.95, 6.76], [-1.65, 4.76, 8.42], [-11.54, 0.95, 10.08], [-1.65, 4.76, 13.4], [0.0, 3.81, 15.06], [-1.65, 4.76, 16.73], [0.0, 3.81, 19.94], [-1.65, 4.76, 21.6], [0.0, 3.81, 23.27], [-1.64, 4.74, 26.54], [-11.54, 0.93, 28.22], [-1.62, 4.74, 29.89], [-8.19, 0.46, 43.4], [-6.75, -0.97, 43.63], [-6.75, -0.97, 41.36], [-8.19, 0.46, 41.38], [-8.19, 0.46, 39.25], [-6.75, -0.97, 39.22], [-6.75, -0.97, 37.04], [-8.19, 0.46, 37.11], [-8.19, 0.47, 34.96], [-6.75, -0.97, 34.93], [-6.75, -0.96, 32.92], [-8.19, 0.47, 32.78], [-8.19, 3.32, 43.4], [-6.75, 1.89, 43.63], [-6.75, 1.89, 41.36], [-8.19, 3.32, 41.38], [-8.19, 3.32, 39.25], [-6.75, 1.89, 39.22], [-6.75, 1.89, 37.05], [-8.19, 3.32, 37.11], [-8.19, 3.31, 34.97], [-6.75, 1.89, 34.92], [-6.75, 1.89, 32.87], [-8.19, 3.32, 32.78], [-11.08, 0.46, 43.4], [-9.64, -0.97, 43.63], [-9.64, -0.97, 41.36], [-11.08, 0.46, 41.38], [-11.08, 0.46, 39.25], [-9.64, -0.97, 39.22], [-9.64, -0.97, 37.04], [-11.08, 0.46, 37.11], [-11.08, 0.47, 34.96], [-9.64, -0.97, 34.93], [-9.63, -0.96, 32.92], [-11.08, 0.47, 32.78], [-11.08, -2.4, 43.4], [-9.64, 1.89, 43.63], [-9.64, 1.89, 41.36], [-11.08, -2.4, 41.38], [-11.08, -2.39, 39.25], [-9.64, 1.89, 39.22], [-9.64, 1.89, 37.05], [-11.08, -2.4, 37.11], [-11.08, -2.4, 34.96], [-9.64, 1.89, 34.92], [-9.64, 1.89, 32.87], [-11.08, -2.39, 32.78], [-2.42, 3.32, 43.4], [-0.98, 1.89, 43.63], [-0.98, 1.89, 41.36], [-2.42, 3.32, 41.38], [-2.42, 3.32, 39.25], [-0.98, 1.89, 39.22], [-0.98, 1.89, 37.04], [-2.42, 3.32, 37.11], [-2.42, 3.32, 34.96], [-0.98, 1.89, 34.93], [-0.96, 1.89, 32.9], [-2.42, 3.32, 32.78], [-2.42, 0.46, 43.4], [-0.98, 4.75, 43.63], [-0.98, 4.75, 41.36], [-2.42, 0.46, 41.38], [-2.42, 0.46, 39.25], [-0.98, 4.75, 39.22], [-0.98, 4.75, 37.04], [-2.42, 0.46, 37.11], [-2.42, 0.46, 34.96], [-0.98, 4.75, 34.92], [-0.99, 4.75, 32.88], [-2.42, 0.46, 32.78], [-5.31, 3.32, 43.4], [-3.86, 1.89, 43.63], [-3.87, 1.89, 41.36], [-5.31, 3.32, 41.38], [-5.31, 3.32, 39.25], [-3.86, 1.89, 39.22], [-3.86, 1.89, 37.05], [-5.31, 3.32, 37.11], [-5.31, 3.32, 34.96], [-3.86, 1.89, 34.92], [-3.85, 1.89, 32.88], [-5.31, 3.32, 32.78], [-5.31, 0.46, 43.4], [-3.86, 4.75, 43.63], [-3.87, 4.75, 41.36], [-5.31, 0.46, 41.38], [-5.31, 0.46, 39.25], [-3.86, 4.75, 39.22], [-3.86, 4.75, 37.04], [-5.31, 0.46, 37.11], [-5.31, 0.47, 34.96], [-3.86, 4.75, 34.93], [-3.88, 4.75, 32.9], [-5.31, 0.47, 32.78]], "largest_force_eV_per_A": 0.01}, "run_times": ["structure search with the learned potential PET-MAD and D3 (180 atoms): 263 s on 16 vCPUs (AMD EPYC).", "r²SCAN+rVV10 potentials and edges of a bulk crystal in our DFT code (6 atoms): 6 s on 16 vCPUs (AMD EPYC).", "HSE06 band edges of a bulk crystal in our DFT code (6 atoms): 15 s on 16 vCPUs (AMD EPYC).", "r²SCAN+rVV10 relaxation of a slab in our DFT code, 3 runs (84 to 180 atoms): 82 to 971 s each on 16 vCPUs (AMD EPYC, Intel Xeon).", "r²SCAN+rVV10 single point of a slab in our DFT code (180 atoms): 405 s on 60 vCPUs (AMD EPYC).", "r²SCAN+rVV10 single point of a slab in our DFT code, 2 runs (84 to 96 atoms): 136 to 195 s each on 16 vCPUs (AMD EPYC, Intel Xeon)."]}